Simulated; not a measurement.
{"series": "The cleavage of fcc Rh on (1 1 1), with guests on Rh sites, 1 in 4 cells", "what_changes": "the guest", "about": "These values are gathered from the members' own records, and the series may have further members that aren't given here. A pair of members is compared in the methods that have both. The methods disagree on it if two put it in opposite orders, each by more than any stated margin, and it's otherwise too close to tell if one is within that margin. Signs are counted likewise. A percentage is null where the mean size is within the margin. Agreement between methods doesn't show that they're right.", "quantities": [{"quantity": "the change in the relaxed work of separation, in eV for each guest", "methods_and_checks": ["The work of separation is the energy to part the crystal at a cut, per unit area, and so is the sum of the two new faces' energies. The rigid one moves the two sides apart with no atom relaxed, and the traction is its slope with the opening. The relaxed work's change for each guest is the guest's energy on the new face less that in the crystal, which is the segregation energy in Rice and Wang's theory of embrittlement. A negative one weakens the crystal. The number of guests is fixed, as in a fast fracture, and every cell is neutral. r²SCAN relaxed a member in VASP 6.6.1 (a patched build), and any other functional is a single point on its structures, strained to its own lattice but for HSE06 and r²SCAN+rVV10. On the cases calculated so far, the main method missed its check against published measurements, most of them taken from abstracts or at second hand: against solutes' measured enthalpies of segregation to elements' surfaces, the sign was right in 63 of 69. The size was off by 85% (0.33 eV) at the median of 30, and typically 1.7 times the measured one, and the order was right in 87% of the pairs whose measurements differ by over 30%."], "members": [{"member": "Li", "note": "From either of two starts, a single point for PBEsol's value kept under half the moments of the state that it repeats, so it may be another magnetic state's. From either of two starts, a single point for RPBE's value kept under half the moments of the state that it repeats, so it may be another magnetic state's. r²SCAN gave the host's atoms at the faces moments of up to 0.41 μB, though the crystal isn't a magnet. It tends to overstate metals' magnetism.", "r2SCAN": -0.36, "PBEsol": -0.45, "RPBE": -0.31, "r2SCAN+rVV10": -0.49}, {"member": "Be", "note": "From either of two starts, a single point for PBEsol's value kept under half the moments of the state that it repeats, so it may be another magnetic state's. From either of two starts, a single point for RPBE's value kept under half the moments of the state that it repeats, so it may be another magnetic state's. r²SCAN gave the host's atoms at the faces moments of up to 0.37 μB, though the crystal isn't a magnet. It tends to overstate metals' magnetism.", "r2SCAN": -0.08, "PBEsol": -0.11, "RPBE": -0.03, "r2SCAN+rVV10": -0.17}, {"member": "Mg", "note": "From either of two starts, a single point for PBEsol's value kept under half the moments of the state that it repeats, so it may be another magnetic state's. From either of two starts, a single point for RPBE's value kept under half the moments of the state that it repeats, so it may be another magnetic state's. r²SCAN gave the host's atoms at the faces moments of up to 0.39 μB, though the crystal isn't a magnet. It tends to overstate metals' magnetism.", "r2SCAN": -0.39, "PBEsol": -0.54, "RPBE": -0.33, "r2SCAN+rVV10": -0.52}, {"member": "Al", "r2SCAN": -0.08, "PBEsol": -0.17, "RPBE": -0.02, "r2SCAN+rVV10": -0.17}, {"member": "Si", "r2SCAN": -0.46, "PBEsol": -0.47, "RPBE": -0.39, "r2SCAN+rVV10": -0.51}, {"member": "P", "r2SCAN": -1.35, "PBEsol": -1.29, "RPBE": -1.21, "r2SCAN+rVV10": -1.39}, {"member": "S", "note": "From either of two starts, a single point for PBEsol's value kept under half the moments of the state that it repeats, so it may be another magnetic state's. From either of two starts, a single point for RPBE's value kept under half the moments of the state that it repeats, so it may be another magnetic state's. r²SCAN gave the host's atoms at the faces moments of up to 0.46 μB, though the crystal isn't a magnet. It tends to overstate metals' magnetism.", "r2SCAN": -1.69, "PBEsol": -1.65, "RPBE": -1.55, "r2SCAN+rVV10": -1.75}, {"member": "Ca", "note": "From either of two starts, a single point for PBEsol's value kept under half the moments of the state that it repeats, so it may be another magnetic state's. From either of two starts, a single point for RPBE's value kept under half the moments of the state that it repeats, so it may be another magnetic state's. r²SCAN gave the host's atoms at the faces moments of up to 0.45 μB, though the crystal isn't a magnet. It tends to overstate metals' magnetism.", "r2SCAN": -1.87, "PBEsol": -2.01, "RPBE": -1.76, "r2SCAN+rVV10": -1.97}, {"member": "Sc", "note": "From either of two starts, a single point for PBEsol's value kept under half the moments of the state that it repeats, so it may be another magnetic state's. From either of two starts, a single point for RPBE's value kept under half the moments of the state that it repeats, so it may be another magnetic state's. r²SCAN gave the host's atoms at the faces moments of up to 0.42 μB, though the crystal isn't a magnet. It tends to overstate metals' magnetism.", "r2SCAN": -0.24, "PBEsol": -0.36, "RPBE": -0.17, "r2SCAN+rVV10": -0.32}, {"member": "Ti", "note": "From either of two starts, a single point for PBEsol's value kept under half the moments of the state that it repeats, so it may be another magnetic state's. From either of two starts, a single point for RPBE's value kept under half the moments of the state that it repeats, so it may be another magnetic state's. r²SCAN gave the host's atoms at the faces moments of up to 0.49 μB, though the crystal isn't a magnet. It tends to overstate metals' magnetism.", "r2SCAN": 0.35, "PBEsol": 0.26, "RPBE": 0.36, "r2SCAN+rVV10": 0.29}, {"member": "V", "note": "From either of two starts, a single point for PBEsol's value kept under half the moments of the state that it repeats, so it may be another magnetic state's. From either of two starts, a single point for RPBE's value kept under half the moments of the state that it repeats, so it may be another magnetic state's. r²SCAN gave the host's atoms at the faces moments of up to 0.45 μB, though the crystal isn't a magnet. It tends to overstate metals' magnetism.", "r2SCAN": 0.42, "PBEsol": 0.42, "RPBE": 0.49, "r2SCAN+rVV10": 0.38}, {"member": "Cr", "note": "r²SCAN gave the host's atoms at the faces moments of up to 0.64 μB, though the crystal isn't a magnet. It tends to overstate metals' magnetism.", "r2SCAN": 0.08, "PBEsol": 0.32, "RPBE": 0.25, "r2SCAN+rVV10": 0.04}, {"member": "Mn", "note": "r²SCAN gave the host's atoms at the faces moments of up to 0.38 μB, though the crystal isn't a magnet. It tends to overstate metals' magnetism.", "r2SCAN": -0.19, "PBEsol": 0.0, "RPBE": -0.05, "r2SCAN+rVV10": -0.24}, {"member": "Fe", "note": "r²SCAN gave the host's atoms at the faces moments of up to 0.61 μB, though the crystal isn't a magnet. It tends to overstate metals' magnetism.", "r2SCAN": 0.0, "PBEsol": 0.0, "RPBE": 0.04, "r2SCAN+rVV10": -0.04}, {"member": "Co", "note": "r²SCAN gave the host's atoms at the faces moments of up to 0.67 μB, though the crystal isn't a magnet. It tends to overstate metals' magnetism.", "r2SCAN": -0.08, "PBEsol": 0.0, "RPBE": 0.01, "r2SCAN+rVV10": -0.11}, {"member": "Ni", "note": "From either of two starts, a single point for PBEsol's value kept under half the moments of the state that it repeats, so it may be another magnetic state's. From either of two starts, a single point for RPBE's value kept under half the moments of the state that it repeats, so it may be another magnetic state's. r²SCAN gave the host's atoms at the faces moments of up to 0.76 μB, though the crystal isn't a magnet. It tends to overstate metals' magnetism.", "r2SCAN": -0.14, "PBEsol": -0.12, "RPBE": -0.1, "r2SCAN+rVV10": -0.18}, {"member": "Cu", "note": "From either of two starts, a single point for PBEsol's value kept under half the moments of the state that it repeats, so it may be another magnetic state's. From either of two starts, a single point for RPBE's value kept under half the moments of the state that it repeats, so it may be another magnetic state's. r²SCAN gave the host's atoms at the faces moments of up to 0.79 μB, though the crystal isn't a magnet. It tends to overstate metals' magnetism.", "r2SCAN": -0.29, "PBEsol": -0.35, "RPBE": -0.32, "r2SCAN+rVV10": -0.33}, {"member": "Zn", "note": "From either of two starts, a single point for PBEsol's value kept under half the moments of the state that it repeats, so it may be another magnetic state's. From either of two starts, a single point for RPBE's value kept under half the moments of the state that it repeats, so it may be another magnetic state's. r²SCAN gave the host's atoms at the faces moments of up to 0.4 μB, though the crystal isn't a magnet. It tends to overstate metals' magnetism.", "r2SCAN": -0.35, "PBEsol": -0.44, "RPBE": -0.38, "r2SCAN+rVV10": -0.41}, {"member": "Ge", "r2SCAN": -0.81, "PBEsol": -0.87, "RPBE": -0.74, "r2SCAN+rVV10": -0.86}, {"member": "As", "r2SCAN": -1.35, "PBEsol": -1.33, "RPBE": -1.21, "r2SCAN+rVV10": -1.38}, {"member": "Se", "note": "From either of two starts, a single point for PBEsol's value kept under half the moments of the state that it repeats, so it may be another magnetic state's. From either of two starts, a single point for RPBE's value kept under half the moments of the state that it repeats, so it may be another magnetic state's. r²SCAN gave the host's atoms at the faces moments of up to 0.46 μB, though the crystal isn't a magnet. It tends to overstate metals' magnetism.", "r2SCAN": -2.13, "PBEsol": -1.9, "RPBE": -1.87, "r2SCAN+rVV10": -2.15}, {"member": "Y", "note": "From either of two starts, a single point for PBEsol's value kept under half the moments of the state that it repeats, so it may be another magnetic state's. From either of two starts, a single point for RPBE's value kept under half the moments of the state that it repeats, so it may be another magnetic state's. r²SCAN gave the host's atoms at the faces moments of up to 0.48 μB, though the crystal isn't a magnet. It tends to overstate metals' magnetism.", "r2SCAN": -1.37, "PBEsol": -1.48, "RPBE": -1.15, "r2SCAN+rVV10": -1.46}, {"member": "Zr", "note": "From either of two starts, a single point for PBEsol's value kept under half the moments of the state that it repeats, so it may be another magnetic state's. From either of two starts, a single point for RPBE's value kept under half the moments of the state that it repeats, so it may be another magnetic state's. r²SCAN gave the host's atoms at the faces moments of up to 0.5 μB, though the crystal isn't a magnet. It tends to overstate metals' magnetism.", "r2SCAN": -0.12, "PBEsol": -0.22, "RPBE": 0.0, "r2SCAN+rVV10": -0.19}, {"member": "Nb", "note": "From either of two starts, a single point for PBEsol's value kept under half the moments of the state that it repeats, so it may be another magnetic state's. From either of two starts, a single point for RPBE's value kept under half the moments of the state that it repeats, so it may be another magnetic state's. r²SCAN gave the host's atoms at the faces moments of up to 0.49 μB, though the crystal isn't a magnet. It tends to overstate metals' magnetism.", "r2SCAN": 0.35, "PBEsol": 0.28, "RPBE": 0.41, "r2SCAN+rVV10": 0.31}, {"member": "Mo", "note": "From either of two starts, a single point for PBEsol's value kept under half the moments of the state that it repeats, so it may be another magnetic state's. From either of two starts, a single point for RPBE's value kept under half the moments of the state that it repeats, so it may be another magnetic state's. r²SCAN gave the host's atoms at the faces moments of up to 0.45 μB, though the crystal isn't a magnet. It tends to overstate metals' magnetism.", "r2SCAN": 0.44, "PBEsol": 0.41, "RPBE": 0.48, "r2SCAN+rVV10": 0.42}, {"member": "Ru", "note": "From either of two starts, a single point for r²SCAN's value kept under half the moments of the state that it repeats, so it may be another magnetic state's. From either of two starts, a single point for PBEsol's value kept under half the moments of the state that it repeats, so it may be another magnetic state's. From either of two starts, a single point for RPBE's value kept under half the moments of the state that it repeats, so it may be another magnetic state's. From either of two starts, a single point for r²SCAN+rVV10's value kept under half the moments of the state that it repeats, so it may be another magnetic state's. r²SCAN gave the host's atoms at the faces moments of up to 0.4 μB, though the crystal isn't a magnet. It tends to overstate metals' magnetism.", "r2SCAN": 0.26, "PBEsol": 0.26, "RPBE": 0.27, "r2SCAN+rVV10": 0.25}, {"member": "Pd", "note": "From either of two starts, a single point for PBEsol's value kept under half the moments of the state that it repeats, so it may be another magnetic state's. From either of two starts, a single point for RPBE's value kept under half the moments of the state that it repeats, so it may be another magnetic state's. r²SCAN gave the host's atoms at the faces moments of up to 0.65 μB, though the crystal isn't a magnet. It tends to overstate metals' magnetism.", "r2SCAN": -0.46, "PBEsol": -0.45, "RPBE": -0.45, "r2SCAN+rVV10": -0.47}, {"member": "Ag", "note": "From either of two starts, a single point for PBEsol's value kept under half the moments of the state that it repeats, so it may be another magnetic state's. From either of two starts, a single point for RPBE's value kept under half the moments of the state that it repeats, so it may be another magnetic state's. r²SCAN gave the host's atoms at the faces moments of up to 0.77 μB, though the crystal isn't a magnet. It tends to overstate metals' magnetism.", "r2SCAN": -1.02, "PBEsol": -1.03, "RPBE": -1.01, "r2SCAN+rVV10": -1.03}, {"member": "Cd", "note": "From either of two starts, a single point for PBEsol's value kept under half the moments of the state that it repeats, so it may be another magnetic state's. From either of two starts, a single point for RPBE's value kept under half the moments of the state that it repeats, so it may be another magnetic state's. r²SCAN gave the host's atoms at the faces moments of up to 0.47 μB, though the crystal isn't a magnet. It tends to overstate metals' magnetism.", "r2SCAN": -1.18, "PBEsol": -1.26, "RPBE": -1.17, "r2SCAN+rVV10": -1.22}, {"member": "In", "note": "From either of two starts, a single point for PBEsol's value kept under half the moments of the state that it repeats, so it may be another magnetic state's. From either of two starts, a single point for RPBE's value kept under half the moments of the state that it repeats, so it may be another magnetic state's. r²SCAN gave the host's atoms at the faces moments of up to 0.41 μB, though the crystal isn't a magnet. It tends to overstate metals' magnetism.", "r2SCAN": -1.15, "PBEsol": -1.26, "RPBE": -1.09, "r2SCAN+rVV10": -1.2}, {"member": "Sn", "r2SCAN": -1.25, "PBEsol": -1.33, "RPBE": -1.12, "r2SCAN+rVV10": -1.29}, {"member": "Sb", "note": "RPBE gave no result with the guests. The electrons didn't converge.", "r2SCAN": -1.53, "PBEsol": -1.58, "r2SCAN+rVV10": -1.58}, {"member": "Te", "r2SCAN": -2.0, "PBEsol": -1.89, "RPBE": -1.76, "r2SCAN+rVV10": -2.02}, {"member": "La", "note": "From either of two starts, a single point for PBEsol's value kept under half the moments of the state that it repeats, so it may be another magnetic state's. From either of two starts, a single point for RPBE's value kept under half the moments of the state that it repeats, so it may be another magnetic state's. r²SCAN gave the host's atoms at the faces moments of up to 0.51 μB, though the crystal isn't a magnet. It tends to overstate metals' magnetism.", "r2SCAN": -3.06, "PBEsol": -3.07, "RPBE": -2.67, "r2SCAN+rVV10": -3.14}, {"member": "Hf", "note": "From either of two starts, a single point for PBEsol's value kept under half the moments of the state that it repeats, so it may be another magnetic state's. From either of two starts, a single point for RPBE's value kept under half the moments of the state that it repeats, so it may be another magnetic state's. r²SCAN gave the host's atoms at the faces moments of up to 0.5 μB, though the crystal isn't a magnet. It tends to overstate metals' magnetism.", "r2SCAN": 0.1, "PBEsol": -0.05, "RPBE": 0.14, "r2SCAN+rVV10": 0.06}, {"member": "Ta", "note": "From either of two starts, a single point for PBEsol's value kept under half the moments of the state that it repeats, so it may be another magnetic state's. From either of two starts, a single point for RPBE's value kept under half the moments of the state that it repeats, so it may be another magnetic state's. r²SCAN gave the host's atoms at the faces moments of up to 0.5 μB, though the crystal isn't a magnet. It tends to overstate metals' magnetism.", "r2SCAN": 0.49, "PBEsol": 0.39, "RPBE": 0.52, "r2SCAN+rVV10": 0.46}, {"member": "W", "note": "From either of two starts, a single point for PBEsol's value kept under half the moments of the state that it repeats, so it may be another magnetic state's. From either of two starts, a single point for RPBE's value kept under half the moments of the state that it repeats, so it may be another magnetic state's. r²SCAN gave the host's atoms at the faces moments of up to 0.45 μB, though the crystal isn't a magnet. It tends to overstate metals' magnetism.", "r2SCAN": 0.59, "PBEsol": 0.54, "RPBE": 0.62, "r2SCAN+rVV10": 0.59}, {"member": "Re", "note": "From either of two starts, a single point for PBEsol's value kept under half the moments of the state that it repeats, so it may be another magnetic state's. From either of two starts, a single point for RPBE's value kept under half the moments of the state that it repeats, so it may be another magnetic state's. r²SCAN gave the host's atoms at the faces moments of up to 0.44 μB, though the crystal isn't a magnet. It tends to overstate metals' magnetism.", "r2SCAN": 0.52, "PBEsol": 0.48, "RPBE": 0.55, "r2SCAN+rVV10": 0.52}, {"member": "Os", "note": "From either of two starts, a single point for PBEsol's value kept under half the moments of the state that it repeats, so it may be another magnetic state's. From either of two starts, a single point for RPBE's value kept under half the moments of the state that it repeats, so it may be another magnetic state's. r²SCAN gave the host's atoms at the faces moments of up to 0.41 μB, though the crystal isn't a magnet. It tends to overstate metals' magnetism.", "r2SCAN": 0.39, "PBEsol": 0.37, "RPBE": 0.4, "r2SCAN+rVV10": 0.39}, {"member": "Ir", "r2SCAN": 0.12, "PBEsol": 0.11, "RPBE": 0.13, "r2SCAN+rVV10": 0.12}, {"member": "Pt", "note": "From either of two starts, a single point for PBEsol's value kept under half the moments of the state that it repeats, so it may be another magnetic state's. From either of two starts, a single point for RPBE's value kept under half the moments of the state that it repeats, so it may be another magnetic state's. r²SCAN gave the host's atoms at the faces moments of up to 0.53 μB, though the crystal isn't a magnet. It tends to overstate metals' magnetism.", "r2SCAN": -0.37, "PBEsol": -0.37, "RPBE": -0.35, "r2SCAN+rVV10": -0.37}, {"member": "Au", "note": "From either of two starts, a single point for PBEsol's value kept under half the moments of the state that it repeats, so it may be another magnetic state's. From either of two starts, a single point for RPBE's value kept under half the moments of the state that it repeats, so it may be another magnetic state's. r²SCAN gave the host's atoms at the faces moments of up to 0.69 μB, though the crystal isn't a magnet. It tends to overstate metals' magnetism.", "r2SCAN": -1.09, "PBEsol": -1.08, "RPBE": -1.05, "r2SCAN+rVV10": -1.09}, {"member": "Pb", "note": "From either of two starts, a single point for PBEsol's value kept under half the moments of the state that it repeats, so it may be another magnetic state's. From either of two starts, a single point for RPBE's value kept under half the moments of the state that it repeats, so it may be another magnetic state's. r²SCAN gave the host's atoms at the faces moments of up to 0.41 μB, though the crystal isn't a magnet. It tends to overstate metals' magnetism.", "r2SCAN": -2.27, "PBEsol": -2.33, "RPBE": -2.13, "r2SCAN+rVV10": -2.29}, {"member": "Bi", "r2SCAN": -2.42, "PBEsol": -2.48, "RPBE": -2.21, "r2SCAN+rVV10": -2.45}], "agreement": {"margin": 0.03, "all methods": {"on_each_member's_sign": {"agree": 37, "disagree": 2, "too_close_to_tell": 5}, "on_each_pair's_order": {"agree": 877, "disagree": 25, "too_close_to_tell": 44}}, "PBEsol against r2SCAN": {"on_each_member's_sign": {"agree": 40, "disagree": 1, "too_close_to_tell": 3}, "on_each_pair's_order": {"agree": 889, "disagree": 17, "too_close_to_tell": 40}, "mean_difference": -0.0241, "mean_absolute_difference_as_percent_of_the_mean_size": 8.7, "mean_absolute_difference_in_changes_between_members_as_percent_of_their_mean_size": 9.1}, "r2SCAN+rVV10 against r2SCAN": {"on_each_member's_sign": {"agree": 43, "disagree": 0, "too_close_to_tell": 1}, "on_each_pair's_order": {"agree": 916, "disagree": 1, "too_close_to_tell": 29}, "mean_difference": -0.0436, "mean_absolute_difference_as_percent_of_the_mean_size": 5.4, "mean_absolute_difference_in_changes_between_members_as_percent_of_their_mean_size": 3.5}, "RPBE against r2SCAN": {"on_each_member's_sign": {"agree": 38, "disagree": 0, "too_close_to_tell": 5}, "on_each_pair's_order": {"agree": 862, "disagree": 4, "too_close_to_tell": 37}, "mean_difference": 0.0833, "mean_absolute_difference_as_percent_of_the_mean_size": 11.0, "mean_absolute_difference_in_changes_between_members_as_percent_of_their_mean_size": 8.6}}}, {"quantity": "the change in the peak of the rigid traction, in per cent", "methods_and_checks": ["The work of separation is the energy to part the crystal at a cut, per unit area, and so is the sum of the two new faces' energies. The rigid one moves the two sides apart with no atom relaxed, and the traction is its slope with the opening. The relaxed work's change for each guest is the guest's energy on the new face less that in the crystal, which is the segregation energy in Rice and Wang's theory of embrittlement. A negative one weakens the crystal. The number of guests is fixed, as in a fast fracture, and every cell is neutral. r²SCAN relaxed a member in VASP 6.6.1 (a patched build), and any other functional is a single point on its structures, strained to its own lattice but for HSE06 and r²SCAN+rVV10. On the cases calculated so far, the main method missed its check against published measurements, most of them taken from abstracts or at second hand: against solutes' measured enthalpies of segregation to elements' surfaces, the sign was right in 63 of 69. The size was off by 85% (0.33 eV) at the median of 30, and typically 1.7 times the measured one, and the order was right in 87% of the pairs whose measurements differ by over 30%."], "members": [{"member": "Li", "note": "From either of two starts, a single point for PBEsol's value kept under half the moments of the state that it repeats, so it may be another magnetic state's. From either of two starts, a single point for RPBE's value kept under half the moments of the state that it repeats, so it may be another magnetic state's. r²SCAN gave the host's atoms at the faces moments of up to 0.41 μB, though the crystal isn't a magnet. It tends to overstate metals' magnetism.", "r2SCAN": -7.6, "PBEsol": -9.1, "RPBE": -9.0, "r2SCAN+rVV10": -8.0}, {"member": "Be", "note": "From either of two starts, a single point for PBEsol's value kept under half the moments of the state that it repeats, so it may be another magnetic state's. From either of two starts, a single point for RPBE's value kept under half the moments of the state that it repeats, so it may be another magnetic state's. r²SCAN gave the host's atoms at the faces moments of up to 0.37 μB, though the crystal isn't a magnet. It tends to overstate metals' magnetism.", "r2SCAN": -0.7, "PBEsol": -2.8, "RPBE": -0.8, "r2SCAN+rVV10": -1.5}, {"member": "Mg", "note": "From either of two starts, a single point for PBEsol's value kept under half the moments of the state that it repeats, so it may be another magnetic state's. From either of two starts, a single point for RPBE's value kept under half the moments of the state that it repeats, so it may be another magnetic state's. r²SCAN gave the host's atoms at the faces moments of up to 0.39 μB, though the crystal isn't a magnet. It tends to overstate metals' magnetism.", "r2SCAN": -6.4, "PBEsol": -8.4, "RPBE": -7.7, "r2SCAN+rVV10": -6.8}, {"member": "Al", "r2SCAN": -0.7, "PBEsol": -3.8, "RPBE": -1.6, "r2SCAN+rVV10": -1.5}, {"member": "Si", "r2SCAN": -3.7, "PBEsol": -5.2, "RPBE": -3.6, "r2SCAN+rVV10": -4.1}, {"member": "P", "r2SCAN": -14.3, "PBEsol": -13.5, "RPBE": -14.3, "r2SCAN+rVV10": -13.8}, {"member": "S", "note": "From either of two starts, a single point for PBEsol's value kept under half the moments of the state that it repeats, so it may be another magnetic state's. From either of two starts, a single point for RPBE's value kept under half the moments of the state that it repeats, so it may be another magnetic state's. r²SCAN gave the host's atoms at the faces moments of up to 0.46 μB, though the crystal isn't a magnet. It tends to overstate metals' magnetism.", "r2SCAN": -23.0, "PBEsol": -21.1, "RPBE": -23.6, "r2SCAN+rVV10": -21.9}, {"member": "Ca", "note": "From either of two starts, a single point for PBEsol's value kept under half the moments of the state that it repeats, so it may be another magnetic state's. From either of two starts, a single point for RPBE's value kept under half the moments of the state that it repeats, so it may be another magnetic state's. r²SCAN gave the host's atoms at the faces moments of up to 0.45 μB, though the crystal isn't a magnet. It tends to overstate metals' magnetism.", "r2SCAN": -16.8, "PBEsol": -17.1, "RPBE": -18.5, "r2SCAN+rVV10": -16.3}, {"member": "Sc", "note": "From either of two starts, a single point for PBEsol's value kept under half the moments of the state that it repeats, so it may be another magnetic state's. From either of two starts, a single point for RPBE's value kept under half the moments of the state that it repeats, so it may be another magnetic state's. r²SCAN gave the host's atoms at the faces moments of up to 0.42 μB, though the crystal isn't a magnet. It tends to overstate metals' magnetism.", "r2SCAN": -6.6, "PBEsol": -8.2, "RPBE": -7.5, "r2SCAN+rVV10": -6.7}, {"member": "Ti", "note": "From either of two starts, a single point for PBEsol's value kept under half the moments of the state that it repeats, so it may be another magnetic state's. From either of two starts, a single point for RPBE's value kept under half the moments of the state that it repeats, so it may be another magnetic state's. r²SCAN gave the host's atoms at the faces moments of up to 0.49 μB, though the crystal isn't a magnet. It tends to overstate metals' magnetism.", "r2SCAN": 1.9, "PBEsol": -0.6, "RPBE": 1.4, "r2SCAN+rVV10": 1.2}, {"member": "V", "note": "From either of two starts, a single point for PBEsol's value kept under half the moments of the state that it repeats, so it may be another magnetic state's. From either of two starts, a single point for RPBE's value kept under half the moments of the state that it repeats, so it may be another magnetic state's. r²SCAN gave the host's atoms at the faces moments of up to 0.45 μB, though the crystal isn't a magnet. It tends to overstate metals' magnetism.", "r2SCAN": 3.4, "PBEsol": 3.0, "RPBE": 5.3, "r2SCAN+rVV10": 2.9}, {"member": "Cr", "note": "r²SCAN gave the host's atoms at the faces moments of up to 0.64 μB, though the crystal isn't a magnet. It tends to overstate metals' magnetism.", "r2SCAN": -1.2, "PBEsol": 1.2, "RPBE": 0.7, "r2SCAN+rVV10": -1.5}, {"member": "Mn", "note": "r²SCAN gave the host's atoms at the faces moments of up to 0.38 μB, though the crystal isn't a magnet. It tends to overstate metals' magnetism.", "r2SCAN": -4.8, "PBEsol": -3.1, "RPBE": -4.1, "r2SCAN+rVV10": -4.8}, {"member": "Fe", "note": "r²SCAN gave the host's atoms at the faces moments of up to 0.61 μB, though the crystal isn't a magnet. It tends to overstate metals' magnetism.", "r2SCAN": -1.9, "PBEsol": -2.4, "RPBE": -2.0, "r2SCAN+rVV10": -2.1}, {"member": "Co", "note": "r²SCAN gave the host's atoms at the faces moments of up to 0.67 μB, though the crystal isn't a magnet. It tends to overstate metals' magnetism.", "r2SCAN": -1.6, "PBEsol": -1.6, "RPBE": -1.3, "r2SCAN+rVV10": -1.8}, {"member": "Ni", "note": "From either of two starts, a single point for PBEsol's value kept under half the moments of the state that it repeats, so it may be another magnetic state's. From either of two starts, a single point for RPBE's value kept under half the moments of the state that it repeats, so it may be another magnetic state's. r²SCAN gave the host's atoms at the faces moments of up to 0.76 μB, though the crystal isn't a magnet. It tends to overstate metals' magnetism.", "r2SCAN": -3.2, "PBEsol": -2.9, "RPBE": -3.2, "r2SCAN+rVV10": -3.2}, {"member": "Cu", "note": "From either of two starts, a single point for PBEsol's value kept under half the moments of the state that it repeats, so it may be another magnetic state's. From either of two starts, a single point for RPBE's value kept under half the moments of the state that it repeats, so it may be another magnetic state's. r²SCAN gave the host's atoms at the faces moments of up to 0.79 μB, though the crystal isn't a magnet. It tends to overstate metals' magnetism.", "r2SCAN": -5.7, "PBEsol": -6.7, "RPBE": -7.3, "r2SCAN+rVV10": -5.7}, {"member": "Zn", "note": "From either of two starts, a single point for PBEsol's value kept under half the moments of the state that it repeats, so it may be another magnetic state's. From either of two starts, a single point for RPBE's value kept under half the moments of the state that it repeats, so it may be another magnetic state's. r²SCAN gave the host's atoms at the faces moments of up to 0.4 μB, though the crystal isn't a magnet. It tends to overstate metals' magnetism.", "r2SCAN": -5.4, "PBEsol": -6.9, "RPBE": -7.4, "r2SCAN+rVV10": -5.4}, {"member": "Ge", "r2SCAN": -10.2, "PBEsol": -10.9, "RPBE": -11.0, "r2SCAN+rVV10": -9.9}, {"member": "As", "r2SCAN": -17.9, "PBEsol": -17.3, "RPBE": -18.4, "r2SCAN+rVV10": -16.9}, {"member": "Se", "note": "From either of two starts, a single point for PBEsol's value kept under half the moments of the state that it repeats, so it may be another magnetic state's. From either of two starts, a single point for RPBE's value kept under half the moments of the state that it repeats, so it may be another magnetic state's. r²SCAN gave the host's atoms at the faces moments of up to 0.46 μB, though the crystal isn't a magnet. It tends to overstate metals' magnetism.", "r2SCAN": -25.4, "PBEsol": -23.0, "RPBE": -25.3, "r2SCAN+rVV10": -24.1}, {"member": "Y", "note": "From either of two starts, a single point for PBEsol's value kept under half the moments of the state that it repeats, so it may be another magnetic state's. From either of two starts, a single point for RPBE's value kept under half the moments of the state that it repeats, so it may be another magnetic state's. r²SCAN gave the host's atoms at the faces moments of up to 0.48 μB, though the crystal isn't a magnet. It tends to overstate metals' magnetism.", "r2SCAN": -15.8, "PBEsol": -16.2, "RPBE": -16.5, "r2SCAN+rVV10": -15.4}, {"member": "Zr", "note": "From either of two starts, a single point for PBEsol's value kept under half the moments of the state that it repeats, so it may be another magnetic state's. From either of two starts, a single point for RPBE's value kept under half the moments of the state that it repeats, so it may be another magnetic state's. r²SCAN gave the host's atoms at the faces moments of up to 0.5 μB, though the crystal isn't a magnet. It tends to overstate metals' magnetism.", "r2SCAN": -5.6, "PBEsol": -7.1, "RPBE": -5.6, "r2SCAN+rVV10": -5.7}, {"member": "Nb", "note": "From either of two starts, a single point for PBEsol's value kept under half the moments of the state that it repeats, so it may be another magnetic state's. From either of two starts, a single point for RPBE's value kept under half the moments of the state that it repeats, so it may be another magnetic state's. r²SCAN gave the host's atoms at the faces moments of up to 0.49 μB, though the crystal isn't a magnet. It tends to overstate metals' magnetism.", "r2SCAN": 2.0, "PBEsol": 0.2, "RPBE": 2.8, "r2SCAN+rVV10": 1.6}, {"member": "Mo", "note": "From either of two starts, a single point for PBEsol's value kept under half the moments of the state that it repeats, so it may be another magnetic state's. From either of two starts, a single point for RPBE's value kept under half the moments of the state that it repeats, so it may be another magnetic state's. r²SCAN gave the host's atoms at the faces moments of up to 0.45 μB, though the crystal isn't a magnet. It tends to overstate metals' magnetism.", "r2SCAN": 5.1, "PBEsol": 3.3, "RPBE": 6.1, "r2SCAN+rVV10": 4.4}, {"member": "Ru", "note": "From either of two starts, a single point for r²SCAN's value kept under half the moments of the state that it repeats, so it may be another magnetic state's. From either of two starts, a single point for PBEsol's value kept under half the moments of the state that it repeats, so it may be another magnetic state's. From either of two starts, a single point for RPBE's value kept under half the moments of the state that it repeats, so it may be another magnetic state's. From either of two starts, a single point for r²SCAN+rVV10's value kept under half the moments of the state that it repeats, so it may be another magnetic state's. r²SCAN gave the host's atoms at the faces moments of up to 0.4 μB, though the crystal isn't a magnet. It tends to overstate metals' magnetism.", "r2SCAN": 4.3, "PBEsol": 3.3, "RPBE": 4.8, "r2SCAN+rVV10": 4.0}, {"member": "Pd", "note": "From either of two starts, a single point for PBEsol's value kept under half the moments of the state that it repeats, so it may be another magnetic state's. From either of two starts, a single point for RPBE's value kept under half the moments of the state that it repeats, so it may be another magnetic state's. r²SCAN gave the host's atoms at the faces moments of up to 0.65 μB, though the crystal isn't a magnet. It tends to overstate metals' magnetism.", "r2SCAN": -6.6, "PBEsol": -6.0, "RPBE": -7.1, "r2SCAN+rVV10": -5.9}, {"member": "Ag", "note": "From either of two starts, a single point for PBEsol's value kept under half the moments of the state that it repeats, so it may be another magnetic state's. From either of two starts, a single point for RPBE's value kept under half the moments of the state that it repeats, so it may be another magnetic state's. r²SCAN gave the host's atoms at the faces moments of up to 0.77 μB, though the crystal isn't a magnet. It tends to overstate metals' magnetism.", "r2SCAN": -12.9, "PBEsol": -11.9, "RPBE": -13.6, "r2SCAN+rVV10": -12.1}, {"member": "Cd", "note": "From either of two starts, a single point for PBEsol's value kept under half the moments of the state that it repeats, so it may be another magnetic state's. From either of two starts, a single point for RPBE's value kept under half the moments of the state that it repeats, so it may be another magnetic state's. r²SCAN gave the host's atoms at the faces moments of up to 0.47 μB, though the crystal isn't a magnet. It tends to overstate metals' magnetism.", "r2SCAN": -12.2, "PBEsol": -12.5, "RPBE": -13.9, "r2SCAN+rVV10": -11.6}, {"member": "In", "note": "From either of two starts, a single point for PBEsol's value kept under half the moments of the state that it repeats, so it may be another magnetic state's. From either of two starts, a single point for RPBE's value kept under half the moments of the state that it repeats, so it may be another magnetic state's. r²SCAN gave the host's atoms at the faces moments of up to 0.41 μB, though the crystal isn't a magnet. It tends to overstate metals' magnetism.", "r2SCAN": -11.5, "PBEsol": -12.4, "RPBE": -12.8, "r2SCAN+rVV10": -10.9}, {"member": "Sn", "r2SCAN": -13.2, "PBEsol": -13.9, "RPBE": -14.3, "r2SCAN+rVV10": -12.7}, {"member": "Sb", "note": "RPBE gave no result with the guests. The electrons didn't converge.", "r2SCAN": -18.6, "PBEsol": -18.2, "r2SCAN+rVV10": -17.7}, {"member": "Te", "r2SCAN": -25.8, "PBEsol": -24.2, "RPBE": -26.1, "r2SCAN+rVV10": -24.5}, {"member": "La", "note": "From either of two starts, a single point for PBEsol's value kept under half the moments of the state that it repeats, so it may be another magnetic state's. From either of two starts, a single point for RPBE's value kept under half the moments of the state that it repeats, so it may be another magnetic state's. r²SCAN gave the host's atoms at the faces moments of up to 0.51 μB, though the crystal isn't a magnet. It tends to overstate metals' magnetism.", "r2SCAN": -30.6, "PBEsol": -28.7, "RPBE": -30.5, "r2SCAN+rVV10": -28.3}, {"member": "Hf", "note": "From either of two starts, a single point for PBEsol's value kept under half the moments of the state that it repeats, so it may be another magnetic state's. From either of two starts, a single point for RPBE's value kept under half the moments of the state that it repeats, so it may be another magnetic state's. r²SCAN gave the host's atoms at the faces moments of up to 0.5 μB, though the crystal isn't a magnet. It tends to overstate metals' magnetism.", "r2SCAN": -2.2, "PBEsol": -4.7, "RPBE": -2.9, "r2SCAN+rVV10": -2.5}, {"member": "Ta", "note": "From either of two starts, a single point for PBEsol's value kept under half the moments of the state that it repeats, so it may be another magnetic state's. From either of two starts, a single point for RPBE's value kept under half the moments of the state that it repeats, so it may be another magnetic state's. r²SCAN gave the host's atoms at the faces moments of up to 0.5 μB, though the crystal isn't a magnet. It tends to overstate metals' magnetism.", "r2SCAN": 4.8, "PBEsol": 2.0, "RPBE": 5.1, "r2SCAN+rVV10": 4.1}, {"member": "W", "note": "From either of two starts, a single point for PBEsol's value kept under half the moments of the state that it repeats, so it may be another magnetic state's. From either of two starts, a single point for RPBE's value kept under half the moments of the state that it repeats, so it may be another magnetic state's. r²SCAN gave the host's atoms at the faces moments of up to 0.45 μB, though the crystal isn't a magnet. It tends to overstate metals' magnetism.", "r2SCAN": 8.6, "PBEsol": 5.6, "RPBE": 9.7, "r2SCAN+rVV10": 7.8}, {"member": "Re", "note": "From either of two starts, a single point for PBEsol's value kept under half the moments of the state that it repeats, so it may be another magnetic state's. From either of two starts, a single point for RPBE's value kept under half the moments of the state that it repeats, so it may be another magnetic state's. r²SCAN gave the host's atoms at the faces moments of up to 0.44 μB, though the crystal isn't a magnet. It tends to overstate metals' magnetism.", "r2SCAN": 9.1, "PBEsol": 6.2, "RPBE": 10.2, "r2SCAN+rVV10": 8.3}, {"member": "Os", "note": "From either of two starts, a single point for PBEsol's value kept under half the moments of the state that it repeats, so it may be another magnetic state's. From either of two starts, a single point for RPBE's value kept under half the moments of the state that it repeats, so it may be another magnetic state's. r²SCAN gave the host's atoms at the faces moments of up to 0.41 μB, though the crystal isn't a magnet. It tends to overstate metals' magnetism.", "r2SCAN": 7.8, "PBEsol": 6.4, "RPBE": 8.9, "r2SCAN+rVV10": 7.3}, {"member": "Ir", "r2SCAN": 4.0, "PBEsol": 3.4, "RPBE": 4.6, "r2SCAN+rVV10": 3.7}, {"member": "Pt", "note": "From either of two starts, a single point for PBEsol's value kept under half the moments of the state that it repeats, so it may be another magnetic state's. From either of two starts, a single point for RPBE's value kept under half the moments of the state that it repeats, so it may be another magnetic state's. r²SCAN gave the host's atoms at the faces moments of up to 0.53 μB, though the crystal isn't a magnet. It tends to overstate metals' magnetism.", "r2SCAN": -3.8, "PBEsol": -3.4, "RPBE": -3.7, "r2SCAN+rVV10": -3.4}, {"member": "Au", "note": "From either of two starts, a single point for PBEsol's value kept under half the moments of the state that it repeats, so it may be another magnetic state's. From either of two starts, a single point for RPBE's value kept under half the moments of the state that it repeats, so it may be another magnetic state's. r²SCAN gave the host's atoms at the faces moments of up to 0.69 μB, though the crystal isn't a magnet. It tends to overstate metals' magnetism.", "r2SCAN": -12.9, "PBEsol": -11.7, "RPBE": -13.8, "r2SCAN+rVV10": -12.0}, {"member": "Pb", "note": "From either of two starts, a single point for PBEsol's value kept under half the moments of the state that it repeats, so it may be another magnetic state's. From either of two starts, a single point for RPBE's value kept under half the moments of the state that it repeats, so it may be another magnetic state's. r²SCAN gave the host's atoms at the faces moments of up to 0.41 μB, though the crystal isn't a magnet. It tends to overstate metals' magnetism.", "r2SCAN": -21.3, "PBEsol": -20.5, "RPBE": -22.2, "r2SCAN+rVV10": -20.0}, {"member": "Bi", "r2SCAN": -25.8, "PBEsol": -24.7, "RPBE": -26.8, "r2SCAN+rVV10": -24.3}], "agreement": {"margin": 1.0, "all methods": {"on_each_member's_sign": {"agree": 39, "disagree": 1, "too_close_to_tell": 4}, "on_each_pair's_order": {"agree": 849, "disagree": 6, "too_close_to_tell": 91}}, "PBEsol against r2SCAN": {"on_each_member's_sign": {"agree": 39, "disagree": 1, "too_close_to_tell": 4}, "on_each_pair's_order": {"agree": 854, "disagree": 5, "too_close_to_tell": 87}, "mean_difference": -0.482, "mean_absolute_difference_as_percent_of_the_mean_size": 13.9, "mean_absolute_difference_in_changes_between_members_as_percent_of_their_mean_size": 15.2}, "r2SCAN+rVV10 against r2SCAN": {"on_each_member's_sign": {"agree": 42, "disagree": 0, "too_close_to_tell": 2}, "on_each_pair's_order": {"agree": 879, "disagree": 0, "too_close_to_tell": 67}, "mean_difference": 0.164, "mean_absolute_difference_as_percent_of_the_mean_size": 6.2, "mean_absolute_difference_in_changes_between_members_as_percent_of_their_mean_size": 7.2}, "RPBE against r2SCAN": {"on_each_member's_sign": {"agree": 40, "disagree": 0, "too_close_to_tell": 3}, "on_each_pair's_order": {"agree": 831, "disagree": 0, "too_close_to_tell": 72}, "mean_difference": -0.244, "mean_absolute_difference_as_percent_of_the_mean_size": 8.3, "mean_absolute_difference_in_changes_between_members_as_percent_of_their_mean_size": 9.3}}}]}